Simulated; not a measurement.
{"material": "I-42d ZnGeP₂(110) on Pca2₁ ZrO₂(110)", "family": "junctions of semiconductors and insulators", "design": {"substrate": "ZrO2 Pca2_1", "film": "ZnGeP2", "fit": 1}, "method": "One abrupt interface between two stoichiometric slabs in vacuum, at 0 K, with the film strained to the substrate. Indices are on the axes of each space group's standard setting. Each crystal was relaxed beforehand in r²SCAN+rVV10 in VASP. The learned potential PET-MAD ranked its faces and endings, and with D3 chose the arrangement, and but for magnetic metals and some other magnets set the film's thinning and inner displacements and each slab's far face, which DFT holds as they are. r²SCAN+rVV10 in our DFT code (PAW, 480 eV, dipole correction) relaxed up to 6 Å on each side of the interface, and the same atoms of each slab alone, for up to three pairs of endings. The values are those of the pair with the highest work of separation less the cost of its two cuts, which is the potential's less what the bare slabs gain in DFT. Band edges are those of the unstrained bulk crystals in HSE06, plus any spin–orbit shift from r²SCAN in VASP, lined up by the atoms' potentials in each slab's middle, and followed to the interface along any field there.", "check_against_measurements": {"summary": "The valence offsets were compared with published measurements on 103 pairs, whatever face was measured, and the conduction offsets on 40, many of them derived from measured gaps. They were 0.91 and 0.93 eV off (root mean square). Half of the valence offsets were within 0.38 eV, but 19 missed by over 1 eV, and the worst by 3.9 eV. Sorted afterwards, those with a face that is said to be made neutral by a partly filled plane, or with a warning of a field, did no better than predicting no change, and those with a gap of over 6 eV were about 1.2 eV off. The work and the dipole are unchecked. About a fifth of the library was added after this comparison: most of its magnets, ordered alloys and semimetals, every crystal of over 24 atoms, and those with Pr, Nd or a noble gas.", "properties": {"valence offset": {"bar": "missed, with a mean error in a change of 0.92 eV, against a bar of 0.35 and 1.76 for predicting no change", "least_change_taken_as_resolved": "0.95 eV"}, "conduction offset": {"bar": "missed, with a mean error in a change of 0.70 eV, against a bar of 0.35 and 1.42 for predicting no change", "least_change_taken_as_resolved": "0.95 eV"}}}, "known_limit": "Our DFT code often warns that a k-mesh, which is shifted off Γ, lacks the crystal's symmetry. For 107 bulk crystals with that warning, the HSE06 gaps were within 0.1 eV of VASP's. Its effect on the slabs is untested.", "warnings": ["Nothing tests how far the two crystals would react in time, or whether this interface could be grown. Other faces, endings or oxygen contents can give very different values."], "substrate": {"formula": "ZrO2", "space_group": "Pca2_1", "lattice_lengths_A": [5.272, 5.064, 5.085], "face": "(110)", "cells_in_the_ending": 1, "outer_planes_before_relaxing": "ZrO₃, Zr at 0.4 Å, O at 0.9 Å, O at 1.3 Å", "on_the_relaxed_bare_face": "each element's outermost atom lies at a depth of 0.0 Å for O and 0.4 Å for Zr", "hse06_gap_eV": 5.5, "r2scan_rvv10_gap_without_spin_orbit_coupling_eV": 4.39, "spin_orbit_coupling_included": true, "bare_ionisation_energy_eV": 6.95, "bare_electron_affinity_eV": 1.45}, "film": {"formula": "ZnGeP2", "space_group": "I-42d", "lattice_lengths_A": [5.432, 5.432, 10.681], "face": "(110)", "cells_in_the_ending": 1, "outer_planes_before_relaxing": "ZnGeP₂, ZnGeP₂ at 1.9 Å", "on_the_relaxed_bare_face": "each element's outermost atom lies at a depth of 0.0 Å for P, 0.8 Å for Ge and 0.8 Å for Zn", "note": "The lattice lengths are the unstrained crystal's, and the bare levels the strained film's.", "hse06_gap_eV": 1.87, "r2scan_rvv10_gap_without_spin_orbit_coupling_eV": 1.39, "spin_orbit_coupling_included": true, "bare_ionisation_energy_eV": 5.57, "bare_electron_affinity_eV": 3.71}, "fit": "2 cells of ZnGeP₂(110) on 2 of ZrO₂(110), with [1-10] along [1-10], in 74.3 Å² and 216 atoms; the film is strained by −4.8% and −4.9% in the plane and +3.1% along its normal", "values": {"valence_offset_eV": 3.33, "conduction_offset_eV": -0.31, "work_of_separation_J_per_m2": 1.39, "shortest_distance_across_A": 1.84, "interface_dipole_eV": 1.95, "alignment": "straddling (type I), with the lower conduction edge in ZnGeP₂ and the higher valence edge in ZnGeP₂"}, "standard_errors": {}, "definitions": {"valence_offset_eV": "The film's valence edge less the substrate's.", "conduction_offset_eV": "The film's conduction edge less the substrate's.", "work_of_separation_J_per_m2": "The energy to part the interface into two relaxed slabs, with the film still strained.", "shortest_distance_across_A": "The shortest distance between an atom of the substrate and one of the film.", "interface_dipole_eV": "How far joining raises the film's levels against the substrate's, from where a common vacuum level puts them."}, "search": ["the learned potential PET-MAD, with D3's dispersion, relaxed 64 placings of 2 pairs of endings, and has a work of separation of 1.49 J/m² for this one", "ZrO₂ ends, before relaxing and in one cell of its face, in ZrO₃, Zr at 0.4 Å, O at 0.9 Å, O at 1.3 Å", "ZnGeP₂ ends, before relaxing and in one cell of its face, in ZnGeP₂, ZnGeP₂ at 1.9 Å"], "other_endings": ["in the same DFT with ZrO₂ ending in O, Zr₂O at 0.6 Å, O₂ at 0.9 Å, ZrO₃ at 2.4 Å, which ranks 0.11 J/m² behind: valence offset +3.39 eV, conduction offset −0.25 eV, dipole +1.91 eV and work of separation 1.43 J/m², with a bare ionisation energy of 7.05 eV for ZrO₂ and Ge–O nearest across (its joined cell's furthest atom, of O, moved 1.14 Å; less sure, for the start of a reaction or of mixing)"], "bonding": "shortest distance across 1.84 Å (Ge–O, the film's atom first); contacts within 1.17 times their covalent radii and 0.7 Å of both atoms' shortest: Ge–O 2.7 per nm² at 1.84–1.93 Å, Zn–O 1.3 per nm² at 2.04 Å, P–Zr 5.4 per nm² at 2.65–2.75 Å", "structure": {"cell_A": [[0.0, 7.31, 0.0], [-10.171, 0.0, 0.0], [0.0, 0.0, 56.0]], "symbols": "O O O Zr Zr O O Zr Zr O O O O O O Zr Zr O O Zr Zr O O O O O O Zr Zr O O Zr Zr O O O O O O Zr Zr O O Zr Zr O O O O O O Zr Zr O O Zr Zr O O O O O O Zr Zr O O Zr Zr O O O O O O Zr Zr O O Zr Zr O O O O O O Zr Zr O O Zr Zr O O O O O O Zr Zr O O Zr Zr O O O O O O Zr Zr O O Zr Zr O O O P Zn Ge P P Zn Ge P P Zn Ge P P Zn Ge P P Zn Ge P P Zn Ge P P Zn Ge P P Zn Ge P P Zn Ge P P Zn Ge P P Zn Ge P P Zn Ge P P Zn Ge P P Zn Ge P P Zn Ge P P Zn Ge P P Zn Ge P P Zn Ge P P Zn Ge P P Zn Ge P P Zn Ge P P Zn Ge P P Zn Ge P P Zn Ge P", "substrate_atoms": 120, "positions_from_the_learned_potential_A": [[-3.87, 3.36, 7.55], [-1.64, 0.46, 7.58], [-1.23, 3.26, 7.76], [-5.05, 4.95, 8.0], [-5.15, 1.58, 8.03], [-4.23, 6.87, 8.09], [-1.77, 5.37, 8.91], [-2.53, 3.38, 9.33], [-2.52, 7.21, 9.35], [-3.81, 1.69, 9.66], [-4.31, 4.56, 9.77], [-1.24, 1.62, 9.78], [-3.82, 6.86, 11.15], [-1.82, 3.97, 11.2], [-1.27, 6.76, 11.32], [-5.06, 1.26, 11.47], [-5.1, 5.09, 11.61], [-4.37, 3.1, 12.07], [-1.83, 1.59, 12.52], [-2.53, 6.93, 13.03], [-2.53, 3.4, 13.15], [-3.81, 5.25, 13.28], [-4.38, 0.7, 13.38], [-1.27, 5.11, 13.41], [-3.81, 3.08, 14.83], [-1.83, 0.18, 14.86], [-1.27, 2.94, 14.95], [-5.08, 4.8, 15.08], [-5.08, 1.26, 15.21], [-4.38, 6.6, 15.72], [-1.83, 5.1, 16.17], [-2.53, 3.13, 16.68], [-2.53, 6.9, 16.81], [-3.81, 1.45, 16.93], [-4.38, 4.2, 17.03], [-1.27, 1.31, 17.06], [-3.81, 6.58, 18.48], [-1.83, 3.69, 18.51], [-1.27, 6.45, 18.61], [-5.08, 0.99, 18.73], [-5.08, 4.77, 18.86], [-4.38, 2.8, 19.37], [-1.82, 1.31, 19.84], [-2.54, 6.64, 20.28], [-2.52, 3.12, 20.44], [-3.81, 4.97, 20.57], [-4.33, 0.47, 20.7], [-1.26, 4.82, 20.72], [-3.82, 2.9, 22.26], [-1.76, 7.09, 22.1], [-1.26, 2.7, 22.21], [-5.1, 4.57, 22.32], [-5.08, 1.03, 22.54], [-4.33, 6.34, 23.0], [-1.67, 4.81, 23.56], [-2.49, 2.83, 24.0], [-2.54, 6.64, 23.95], [-3.87, 1.2, 24.31], [-3.94, 4.25, 24.72], [-1.39, 1.04, 24.11], [-8.96, 3.36, 7.55], [-6.73, 0.46, 7.58], [-6.32, 3.26, 7.76], [-10.13, 4.95, 8.0], [-0.07, 1.58, 8.03], [-9.32, 6.87, 8.09], [-6.86, 5.37, 8.91], [-7.62, 3.38, 9.33], [-7.6, 7.21, 9.35], [-8.89, 1.69, 9.66], [-9.4, 4.56, 9.77], [-6.33, 1.62, 9.78], [-8.91, 6.86, 11.15], [-6.91, 3.97, 11.2], [-6.36, 6.76, 11.32], [-10.14, 1.26, 11.47], [-0.02, 5.09, 11.61], [-9.46, 3.1, 12.07], [-6.92, 1.59, 12.52], [-7.62, 6.93, 13.03], [-7.62, 3.4, 13.15], [-8.9, 5.25, 13.28], [-9.46, 0.7, 13.38], [-6.36, 5.11, 13.41], [-8.9, 3.08, 14.83], [-6.92, 0.18, 14.86], [-6.36, 2.94, 14.95], [-10.16, 4.8, 15.08], [-10.16, 1.26, 15.21], [-9.46, 6.6, 15.72], [-6.92, 5.1, 16.17], [-7.62, 3.13, 16.68], [-7.62, 6.9, 16.81], [-8.9, 1.45, 16.93], [-9.46, 4.2, 17.03], [-6.36, 1.31, 17.06], [-8.9, 6.58, 18.48], [-6.92, 3.69, 18.51], [-6.36, 6.45, 18.61], [-10.16, 0.99, 18.73], [-10.16, 4.77, 18.86], [-9.46, 2.8, 19.37], [-6.92, 1.28, 19.84], [-7.64, 6.63, 20.28], [-7.62, 3.09, 20.42], [-8.89, 4.93, 20.62], [-9.45, 0.42, 20.69], [-6.34, 4.81, 20.69], [-8.89, 2.73, 22.23], [-6.79, 7.02, 22.09], [-6.34, 2.72, 22.17], [-10.13, 4.51, 22.44], [-0.01, 0.99, 22.55], [-9.39, 6.38, 23.02], [-6.71, 4.78, 23.61], [-7.6, 2.89, 23.95], [-7.57, 6.65, 23.96], [-8.98, 1.14, 24.57], [-9.17, 4.12, 24.4], [-6.54, 1.08, 24.05], [-8.83, 0.97, 48.45], [-2.58, 6.39, 47.64], [-7.75, 6.54, 47.66], [-3.79, 0.98, 48.16], [-1.06, 2.74, 46.04], [-9.77, 0.96, 46.23], [-9.91, 4.58, 46.08], [-1.01, 6.46, 45.98], [-3.6, 0.95, 44.09], [-7.33, 6.43, 44.03], [-2.24, 6.45, 44.05], [-8.67, 0.97, 44.09], [-1.03, 6.45, 42.11], [-9.85, 4.62, 42.09], [-9.87, 0.96, 42.09], [-1.03, 2.78, 42.07], [-8.66, 0.95, 40.13], [-2.22, 6.44, 40.11], [-7.32, 6.44, 40.11], [-3.57, 0.96, 40.09], [-1.03, 2.79, 38.15], [-9.85, 0.96, 38.13], [-9.87, 4.61, 38.13], [-1.03, 6.44, 38.11], [-3.57, 0.95, 36.17], [-7.31, 6.44, 36.15], [-2.24, 6.44, 36.15], [-8.66, 0.96, 36.13], [-1.03, 6.45, 34.19], [-9.85, 4.62, 34.17], [-9.87, 0.96, 34.16], [-1.03, 2.78, 34.15], [-8.66, 0.95, 32.21], [-2.22, 6.44, 32.18], [-7.32, 6.44, 32.19], [-3.57, 0.96, 32.17], [-0.98, 2.78, 30.28], [-9.82, 0.94, 30.15], [-9.85, 4.63, 30.18], [-1.03, 6.44, 30.21], [-3.56, 0.97, 28.22], [-2.22, 2.8, 28.37], [-2.23, 6.44, 28.23], [-8.68, 0.95, 28.13], [-1.04, 6.44, 26.26], [-9.88, 4.55, 26.2], [-10.02, 1.11, 26.17], [-1.23, 2.87, 26.34], [-3.74, 4.62, 48.45], [-7.66, 2.73, 47.64], [-2.67, 2.88, 47.66], [-8.88, 4.64, 48.16], [-6.15, 6.39, 46.04], [-4.68, 4.62, 46.23], [-4.82, 0.92, 46.08], [-6.09, 2.8, 45.98], [-8.69, 4.6, 44.09], [-2.25, 2.78, 44.03], [-7.33, 2.8, 44.05], [-3.59, 4.63, 44.09], [-6.12, 2.79, 42.11], [-4.77, 0.96, 42.09], [-4.78, 4.61, 42.09], [-6.11, 6.44, 42.07], [-3.57, 4.61, 40.13], [-7.31, 2.79, 40.11], [-2.24, 2.79, 40.11], [-8.66, 4.62, 40.09], [-6.12, 6.45, 38.15], [-4.77, 4.62, 38.13], [-4.78, 0.96, 38.13], [-6.11, 2.78, 38.11], [-8.66, 4.61, 36.17], [-2.22, 2.79, 36.15], [-7.32, 2.79, 36.15], [-3.57, 4.62, 36.13], [-6.12, 2.79, 34.19], [-4.77, 0.96, 34.17], [-4.78, 4.61, 34.16], [-6.11, 6.44, 34.15], [-3.57, 4.61, 32.21], [-7.31, 2.79, 32.18], [-2.24, 2.79, 32.19], [-8.66, 4.62, 32.17], [-6.12, 6.45, 30.24], [-4.77, 4.62, 30.19], [-4.77, 0.94, 30.18], [-6.1, 2.77, 30.22], [-8.64, 4.64, 28.22], [-7.26, 6.46, 28.21], [-7.36, 2.78, 28.3], [-3.57, 4.61, 28.2], [-6.24, 2.79, 26.33], [-4.82, 0.97, 26.18], [-4.86, 4.58, 26.25], [-6.13, 6.42, 26.21]], "relaxed_positions_A": [[-3.87, 3.36, 7.55], [-1.64, 0.46, 7.58], [-1.23, 3.26, 7.76], [-5.05, 4.95, 8.0], [-5.15, 1.58, 8.03], [-4.23, 6.87, 8.09], [-1.77, 5.37, 8.91], [-2.53, 3.38, 9.33], [-2.52, 7.21, 9.35], [-3.81, 1.69, 9.66], [-4.31, 4.56, 9.77], [-1.24, 1.62, 9.78], [-3.82, 6.86, 11.15], [-1.82, 3.97, 11.2], [-1.27, 6.76, 11.32], [-5.06, 1.26, 11.47], [-5.1, 5.09, 11.61], [-4.37, 3.1, 12.07], [-1.83, 1.59, 12.52], [-2.53, 6.93, 13.03], [-2.53, 3.4, 13.15], [-3.81, 5.25, 13.28], [-4.38, 0.7, 13.38], [-1.27, 5.11, 13.41], [-3.81, 3.08, 14.83], [-1.83, 0.18, 14.86], [-1.27, 2.94, 14.95], [-5.08, 4.8, 15.08], [-5.08, 1.26, 15.21], [-4.38, 6.6, 15.72], [-1.83, 5.1, 16.17], [-2.53, 3.13, 16.68], [-2.53, 6.9, 16.81], [-3.81, 1.45, 16.93], [-4.38, 4.2, 17.03], [-1.27, 1.31, 17.06], [-3.81, 6.58, 18.48], [-1.83, 3.69, 18.51], [-1.27, 6.45, 18.61], [-5.08, 0.99, 18.73], [-5.08, 4.77, 18.86], [-4.38, 2.8, 19.37], [-1.82, 1.31, 19.82], [-2.54, 6.64, 20.3], [-2.52, 3.12, 20.47], [-3.81, 4.97, 20.56], [-4.33, 0.46, 20.69], [-1.25, 4.82, 20.71], [-3.82, 2.91, 22.24], [-1.76, 7.09, 22.1], [-1.25, 2.7, 22.22], [-5.1, 4.57, 22.34], [-5.08, 1.03, 22.55], [-4.32, 6.34, 22.99], [-1.68, 4.82, 23.56], [-2.49, 2.83, 24.02], [-2.55, 6.66, 23.98], [-3.85, 1.19, 24.27], [-3.95, 4.24, 24.71], [-1.36, 1.03, 24.13], [-8.96, 3.36, 7.55], [-6.73, 0.46, 7.58], [-6.32, 3.26, 7.76], [-10.13, 4.95, 8.0], [-0.07, 1.58, 8.03], [-9.32, 6.87, 8.09], [-6.86, 5.37, 8.91], [-7.62, 3.38, 9.33], [-7.6, 7.21, 9.35], [-8.89, 1.69, 9.66], [-9.4, 4.56, 9.77], [-6.33, 1.62, 9.78], [-8.91, 6.86, 11.15], [-6.91, 3.97, 11.2], [-6.36, 6.76, 11.32], [-10.14, 1.26, 11.47], [-0.02, 5.09, 11.61], [-9.46, 3.1, 12.07], [-6.92, 1.59, 12.52], [-7.62, 6.93, 13.03], [-7.62, 3.4, 13.15], [-8.9, 5.25, 13.28], [-9.46, 0.7, 13.38], [-6.36, 5.11, 13.41], [-8.9, 3.08, 14.83], [-6.92, 0.18, 14.86], [-6.36, 2.94, 14.95], [-10.16, 4.8, 15.08], [-10.16, 1.26, 15.21], [-9.46, 6.6, 15.72], [-6.92, 5.1, 16.17], [-7.62, 3.13, 16.68], [-7.62, 6.9, 16.81], [-8.9, 1.45, 16.93], [-9.46, 4.2, 17.03], [-6.36, 1.31, 17.06], [-8.9, 6.58, 18.48], [-6.92, 3.69, 18.51], [-6.36, 6.45, 18.61], [-10.16, 0.99, 18.73], [-10.16, 4.77, 18.86], [-9.46, 2.8, 19.37], [-6.92, 1.29, 19.82], [-7.64, 6.63, 20.3], [-7.62, 3.09, 20.45], [-8.88, 4.93, 20.61], [-9.45, 0.42, 20.68], [-6.34, 4.8, 20.68], [-8.88, 2.72, 22.22], [-6.78, 6.99, 22.09], [-6.34, 2.72, 22.18], [-10.14, 4.51, 22.46], [-0.02, 0.99, 22.56], [-9.39, 6.39, 23.01], [-6.71, 4.77, 23.63], [-7.6, 2.89, 23.97], [-7.57, 6.65, 23.98], [-8.97, 1.14, 24.59], [-9.18, 4.13, 24.37], [-6.54, 1.07, 24.04], [-8.81, 0.96, 48.5], [-2.56, 6.38, 47.69], [-7.74, 6.53, 47.71], [-3.78, 0.97, 48.2], [-1.04, 2.73, 46.09], [-9.75, 0.95, 46.27], [-9.89, 4.57, 46.13], [-0.99, 6.45, 46.03], [-3.59, 0.94, 44.14], [-7.32, 6.43, 44.08], [-2.23, 6.45, 44.1], [-8.65, 0.97, 44.14], [-1.01, 6.44, 42.16], [-9.84, 4.61, 42.14], [-9.85, 0.95, 42.14], [-1.01, 2.77, 42.12], [-8.64, 0.94, 40.18], [-2.21, 6.43, 40.16], [-7.31, 6.43, 40.16], [-3.56, 0.96, 40.14], [-1.01, 2.78, 38.2], [-9.84, 0.95, 38.18], [-9.85, 4.61, 38.18], [-1.01, 6.43, 38.16], [-3.55, 0.94, 36.22], [-7.29, 6.43, 36.2], [-2.22, 6.43, 36.2], [-8.64, 0.96, 36.18], [-1.01, 6.44, 34.24], [-9.84, 4.61, 34.22], [-9.85, 0.95, 34.21], [-1.01, 2.77, 34.2], [-8.64, 0.94, 32.25], [-2.21, 6.43, 32.23], [-7.31, 6.43, 32.24], [-3.56, 0.96, 32.22], [-0.96, 2.77, 30.32], [-9.8, 0.92, 30.21], [-9.83, 4.62, 30.23], [-1.02, 6.43, 30.24], [-3.53, 0.96, 28.27], [-2.19, 2.8, 28.41], [-2.21, 6.41, 28.27], [-8.68, 0.93, 28.14], [-1.04, 6.43, 26.27], [-9.88, 4.53, 26.24], [-10.02, 1.11, 26.21], [-1.24, 2.86, 26.35], [-3.73, 4.61, 48.5], [-7.65, 2.73, 47.69], [-2.65, 2.88, 47.71], [-8.86, 4.63, 48.2], [-6.13, 6.38, 46.09], [-4.67, 4.61, 46.27], [-4.8, 0.92, 46.13], [-6.08, 2.8, 46.03], [-8.67, 4.59, 44.14], [-2.23, 2.77, 44.08], [-7.31, 2.79, 44.1], [-3.57, 4.62, 44.14], [-6.1, 2.78, 42.16], [-4.75, 0.95, 42.14], [-4.76, 4.61, 42.14], [-6.1, 6.43, 42.12], [-3.55, 4.6, 40.18], [-7.29, 2.78, 40.16], [-2.22, 2.78, 40.16], [-8.64, 4.61, 40.14], [-6.1, 6.44, 38.2], [-4.75, 4.61, 38.18], [-4.76, 0.95, 38.18], [-6.1, 2.77, 38.16], [-8.64, 4.6, 36.22], [-2.21, 2.78, 36.2], [-7.31, 2.78, 36.2], [-3.56, 4.61, 36.18], [-6.1, 2.78, 34.24], [-4.75, 0.95, 34.22], [-4.76, 4.61, 34.21], [-6.1, 6.43, 34.2], [-3.55, 4.6, 32.25], [-7.29, 2.78, 32.23], [-2.22, 2.78, 32.24], [-8.64, 4.61, 32.22], [-6.11, 6.44, 30.27], [-4.76, 4.61, 30.24], [-4.75, 0.94, 30.24], [-6.1, 2.77, 30.24], [-8.63, 4.64, 28.25], [-7.23, 6.45, 28.25], [-7.36, 2.76, 28.32], [-3.58, 4.6, 28.22], [-6.22, 2.77, 26.34], [-4.81, 0.95, 26.3], [-4.85, 4.57, 26.27], [-6.13, 6.41, 26.22]], "largest_force_eV_per_A": 0.052}, "notes_on_the_results": {"warnings": ["In the slab of ZnGeP₂, the elements' potentials have shifted from the bulk's by amounts that differ by 0.27 eV, and their mean places its edges."]}, "run_times": ["structure search with the learned potential PET-MAD and D3 (216 atoms): 956 s on 16 vCPUs (AMD EPYC).", "r²SCAN+rVV10 potentials and edges of a bulk crystal in our DFT code, 2 runs (8 to 12 atoms): 5 to 8 s each on 16 vCPUs (AMD EPYC, Intel Xeon).", "HSE06 band edges of a bulk crystal in our DFT code, 2 runs (8 to 12 atoms): 8 to 21 s each on 16 vCPUs (AMD EPYC).", "r²SCAN+rVV10 relaxation of a slab in our DFT code, 5 runs (96 to 216 atoms): 49 to 2,403 s each on 16 vCPUs (AMD EPYC, Intel Xeon).", "r²SCAN+rVV10 single point of a slab in our DFT code, 5 runs (96 to 216 atoms): 48 to 959 s each on 16 vCPUs (AMD EPYC, Intel Xeon)."]}